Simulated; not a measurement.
{"material": "R-3m CuAlO₂(01-12) on Cmcm AgCuS(010)", "family": "junctions of semiconductors and insulators", "design": {"substrate": "AgCuS", "film": "CuAlO2", "fit": 1}, "method": "One abrupt interface between two stoichiometric slabs in vacuum, at 0 K, with the film strained to the substrate. Indices are on the axes of each space group's standard setting. Each crystal was relaxed beforehand in r²SCAN+rVV10 in VASP. The learned potential PET-MAD ranked its faces and endings, and with D3 chose the arrangement, and but for magnetic metals and some other magnets set the film's thinning and inner displacements and each slab's far face, which DFT holds as they are. r²SCAN+rVV10 in our DFT code (PAW, 480 eV, dipole correction) relaxed up to 6 Å on each side of the interface, and the same atoms of each slab alone, for up to three pairs of endings. The values are those of the pair with the highest work of separation less the cost of its two cuts, which is the potential's less what the bare slabs gain in DFT. Band edges are those of the unstrained bulk crystals in HSE06, plus any spin–orbit shift from r²SCAN in VASP, lined up by the atoms' potentials in each slab's middle, and followed to the interface along any field there.", "check_against_measurements": {"summary": "The valence offsets were compared with published measurements on 103 pairs, whatever face was measured, and the conduction offsets on 40, many of them derived from measured gaps. They were 0.91 and 0.93 eV off (root mean square). Half of the valence offsets were within 0.38 eV, but 19 missed by over 1 eV, and the worst by 3.9 eV. Sorted afterwards, those with a face that is said to be made neutral by a partly filled plane, or with a warning of a field, did no better than predicting no change, and those with a gap of over 6 eV were about 1.2 eV off. The work and the dipole are unchecked. About a fifth of the library was added after this comparison: most of its magnets, ordered alloys and semimetals, every crystal of over 24 atoms, and those with Pr, Nd or a noble gas.", "properties": {"valence offset": {"bar": "missed, with a mean error in a change of 0.92 eV, against a bar of 0.35 and 1.76 for predicting no change", "least_change_taken_as_resolved": "0.95 eV"}, "conduction offset": {"bar": "missed, with a mean error in a change of 0.70 eV, against a bar of 0.35 and 1.42 for predicting no change", "least_change_taken_as_resolved": "0.95 eV"}}}, "known_limit": "Our DFT code often warns that a k-mesh, which is shifted off Γ, lacks the crystal's symmetry. For 107 bulk crystals with that warning, the HSE06 gaps were within 0.1 eV of VASP's. Its effect on the slabs is untested.", "warnings": ["Nothing tests how far the two crystals would react in time, or whether this interface could be grown. Other faces, endings or oxygen contents can give very different values."], "caution": "Some of these results are doubtful; see the notes after them.", "substrate": {"formula": "AgCuS", "space_group": "Cmcm", "lattice_lengths_A": [3.934, 6.718, 8.112], "face": "(010)", "cells_in_the_ending": 1, "outer_planes_before_relaxing": "S, Ag₂Cu at 1.3 Å, Cu at 1.6 Å, S at 2.7 Å", "on_the_relaxed_bare_face": "each element's outermost atom lies at a depth of 0.0 Å for S, 1.0 Å for Cu and 1.3 Å for Ag", "hse06_gap_eV": 1.13, "r2scan_rvv10_gap_without_spin_orbit_coupling_eV": 0.47, "spin_orbit_coupling_included": true, "bare_ionisation_energy_eV": 5.86, "bare_electron_affinity_eV": 4.74}, "film": {"formula": "CuAlO2", "space_group": "R-3m", "lattice_lengths_A": [2.834, 2.834, 16.945], "face": "(01-12)", "cells_in_the_ending": 1, "outer_planes_before_relaxing": "O, CuAl at 0.5 Å, O at 1.0 Å, O at 2.4 Å", "on_the_relaxed_bare_face": "each element's outermost atom lies at a depth of 0.0 Å for O, 0.6 Å for Cu and 0.7 Å for Al", "note": "The lattice lengths are the unstrained crystal's, and the bare levels the strained film's.", "hse06_gap_eV": 3.5, "r2scan_rvv10_gap_without_spin_orbit_coupling_eV": 2.24, "spin_orbit_coupling_included": true, "bare_ionisation_energy_eV": 6.28, "bare_electron_affinity_eV": 2.78}, "fit": "4 cells of CuAlO₂(01-12) on 2 of AgCuS(010), with [4-3-11] along [100], in 63.8 Å² and 212 atoms; the film is strained by +0.2% and −4.5% in the plane and +2.0% along its normal", "values": {"valence_offset_eV": -1.17, "conduction_offset_eV": 1.2, "work_of_separation_J_per_m2": 0.57, "shortest_distance_across_A": 2.3, "interface_dipole_eV": -0.76, "alignment": "straddling (type I), with the lower conduction edge in AgCuS and the higher valence edge in AgCuS"}, "standard_errors": {}, "definitions": {"valence_offset_eV": "The film's valence edge less the substrate's.", "conduction_offset_eV": "The film's conduction edge less the substrate's.", "work_of_separation_J_per_m2": "The energy to part the interface into two relaxed slabs, with the film still strained.", "shortest_distance_across_A": "The shortest distance between an atom of the substrate and one of the film.", "interface_dipole_eV": "How far joining raises the film's levels against the substrate's, from where a common vacuum level puts them."}, "search": ["the learned potential PET-MAD, with D3's dispersion, relaxed 32 placings, and has a work of separation of 0.60 J/m² for this one", "AgCuS ends, before relaxing and in one cell of its face, in S, Ag₂Cu at 1.3 Å, Cu at 1.6 Å, S at 2.7 Å", "CuAlO₂ ends, before relaxing and in one cell of its face, in O, CuAl at 0.5 Å, O at 1.0 Å, O at 2.4 Å"], "other_endings": [], "bonding": "shortest distance across 2.30 Å (O–Ag, the film's atom first); contacts within 1.17 times their covalent radii and 0.7 Å of both atoms' shortest: O–Ag 3.1 per nm² at 2.30–2.40 Å, Al–S 1.6 per nm² at 2.43 Å, Cu–S 1.6 per nm² at 2.52 Å, Cu–Ag 1.6 per nm² at 2.87 Å", "structure": {"cell_A": [[7.868, 0.0, 0.0], [0.0, 8.112, 0.0], [0.0, 0.0, 56.0]], "symbols": "S Cu Ag Ag Cu S S Cu Ag Ag Cu S S Cu Ag Ag Cu S S Cu Ag Ag Cu S S Cu Ag Ag Cu S S Cu Ag Ag Cu S S Cu Ag Ag Cu S S Cu Ag Ag Cu S S Cu Ag Ag Cu S S Cu Ag Ag Cu S S Cu Ag Ag Cu S S Cu Ag Ag Cu S S Cu Ag Ag Cu S S Cu Ag Ag Cu S O Cu Al O O Cu Al O O Cu Al O O Cu Al O O Cu Al O O Cu Al O O Cu Al O O Cu Al O O Cu Al O O Cu Al O O Cu Al O O Cu Al O O Cu Al O O Cu Al O O Cu Al O O Cu Al O O Cu Al O O Cu Al O O Cu Al O O Cu Al O O Cu Al O O Cu Al O O Cu Al O O Cu Al O O Cu Al O O Cu Al O O Cu Al O O Cu Al O O Cu Al O O Cu Al O O Cu Al O O Cu Al O", "substrate_atoms": 84, "positions_from_the_learned_potential_A": [[0.01, 6.08, 6.82], [1.98, 6.08, 7.88], [0.01, 4.11, 8.24], [0.01, 8.04, 8.24], [1.97, 2.01, 8.77], [3.94, 2.03, 9.52], [1.97, 6.08, 10.22], [3.94, 6.08, 11.3], [1.97, 4.08, 11.62], [1.97, 8.08, 11.64], [3.93, 2.02, 11.85], [1.97, 2.03, 12.94], [3.93, 6.08, 13.58], [1.97, 6.08, 14.66], [0.0, 4.06, 14.94], [0.0, 0.0, 14.94], [1.97, 2.03, 15.21], [0.0, 2.03, 16.3], [1.97, 6.08, 16.94], [0.0, 6.08, 18.02], [1.97, 4.06, 18.3], [1.97, 0.0, 18.3], [0.0, 2.03, 18.57], [1.97, 2.03, 19.66], [0.0, 6.08, 20.3], [1.97, 6.08, 21.38], [0.0, 4.06, 21.66], [0.0, 0.0, 21.66], [1.97, 2.03, 21.93], [0.0, 2.03, 23.02], [1.97, 6.08, 23.65], [0.04, 5.76, 24.84], [2.27, 4.07, 24.99], [1.63, 8.1, 25.03], [0.01, 2.12, 25.29], [2.0, 2.07, 26.32], [7.34, 5.16, 27.09], [1.48, 5.91, 27.03], [0.53, 3.72, 28.79], [7.4, 7.54, 27.93], [2.43, 1.88, 28.57], [0.48, 1.12, 29.35], [3.95, 6.08, 6.82], [5.91, 6.08, 7.88], [3.95, 4.11, 8.24], [3.94, 8.04, 8.24], [5.91, 2.01, 8.77], [0.0, 2.03, 9.52], [5.91, 6.08, 10.22], [0.01, 6.08, 11.3], [5.91, 4.08, 11.62], [5.9, 8.08, 11.64], [7.87, 2.02, 11.85], [5.9, 2.03, 12.94], [7.87, 6.08, 13.58], [5.9, 6.08, 14.66], [3.93, 4.06, 14.94], [3.93, 0.0, 14.94], [5.9, 2.03, 15.21], [3.93, 2.03, 16.3], [5.9, 6.08, 16.94], [3.93, 6.08, 18.02], [5.9, 4.06, 18.3], [5.9, 0.0, 18.3], [3.93, 2.03, 18.57], [5.9, 2.03, 19.66], [3.93, 6.08, 20.3], [5.9, 6.08, 21.38], [3.93, 4.06, 21.66], [3.93, 0.0, 21.66], [5.9, 2.03, 21.93], [3.93, 2.03, 23.02], [5.9, 6.08, 23.65], [3.97, 6.33, 24.83], [5.58, 4.01, 24.95], [6.17, 8.04, 25.07], [3.96, 1.89, 25.29], [5.92, 1.96, 26.35], [3.4, 6.88, 27.11], [5.36, 6.01, 27.03], [3.42, 4.87, 28.64], [4.54, 8.1, 28.89], [6.36, 1.95, 28.61], [4.28, 2.75, 29.35], [0.96, 5.96, 49.18], [7.63, 7.22, 48.61], [2.59, 6.34, 48.53], [2.49, 4.45, 48.08], [2.33, 6.58, 46.71], [1.15, 7.84, 46.15], [2.15, 4.79, 46.18], [3.9, 5.05, 45.59], [1.75, 5.17, 44.34], [0.57, 6.43, 43.76], [3.52, 5.42, 43.76], [7.26, 7.68, 43.2], [3.19, 5.73, 41.92], [2.01, 6.98, 41.36], [6.93, 7.99, 41.36], [0.83, 0.11, 40.8], [2.66, 4.25, 39.51], [1.49, 5.49, 38.95], [0.5, 0.42, 38.95], [0.3, 6.74, 38.39], [0.17, 0.73, 37.11], [2.93, 6.03, 36.55], [7.84, 7.05, 36.55], [1.74, 7.29, 35.98], [7.45, 7.43, 34.72], [2.34, 4.61, 34.16], [1.35, 7.67, 34.15], [1.16, 5.86, 33.61], [1.0, 7.98, 32.31], [7.69, 1.18, 31.7], [0.89, 6.15, 31.79], [2.5, 6.53, 31.06], [6.86, 3.93, 49.18], [5.67, 5.2, 48.61], [0.63, 4.31, 48.53], [0.53, 2.42, 48.08], [0.36, 4.55, 46.71], [7.05, 5.82, 46.15], [0.18, 2.76, 46.18], [1.94, 3.02, 45.59], [7.66, 3.14, 44.34], [6.47, 4.4, 43.76], [1.55, 3.39, 43.76], [5.29, 5.65, 43.2], [1.22, 3.7, 41.92], [0.05, 4.95, 41.36], [4.96, 5.96, 41.36], [6.73, 6.19, 40.8], [0.7, 2.22, 39.51], [7.39, 3.46, 38.95], [6.4, 6.5, 38.95], [6.21, 4.71, 38.39], [6.07, 6.82, 37.11], [0.96, 4.01, 36.55], [5.88, 5.02, 36.55], [7.64, 5.27, 35.98], [5.49, 5.39, 34.73], [0.38, 2.58, 34.14], [7.25, 5.65, 34.16], [7.07, 3.87, 33.62], [6.91, 5.99, 32.26], [5.71, 7.26, 31.74], [6.77, 4.14, 31.83], [0.53, 4.51, 31.08], [4.89, 1.9, 49.18], [3.7, 3.17, 48.61], [6.53, 2.28, 48.53], [6.43, 0.39, 48.08], [6.27, 2.52, 46.71], [5.08, 3.79, 46.15], [6.08, 0.73, 46.18], [7.84, 0.99, 45.59], [5.69, 1.11, 44.34], [4.51, 2.38, 43.76], [7.45, 1.36, 43.76], [3.32, 3.62, 43.2], [7.12, 1.67, 41.92], [5.95, 2.92, 41.36], [2.99, 3.93, 41.36], [4.76, 4.16, 40.8], [6.6, 0.19, 39.51], [5.42, 1.43, 38.95], [4.43, 4.47, 38.95], [4.24, 2.68, 38.39], [4.1, 4.79, 37.11], [6.86, 1.98, 36.55], [3.91, 2.99, 36.55], [5.67, 3.24, 35.97], [3.52, 3.36, 34.72], [6.29, 0.59, 34.09], [5.27, 3.61, 34.12], [5.07, 1.84, 33.54], [4.92, 4.04, 32.28], [3.72, 5.28, 31.63], [4.73, 2.19, 31.64], [6.48, 2.49, 31.25], [2.93, 7.99, 49.18], [1.73, 1.14, 48.61], [4.56, 0.26, 48.53], [4.46, 6.48, 48.08], [4.3, 0.5, 46.71], [3.12, 1.76, 46.15], [4.11, 6.82, 46.18], [5.87, 7.07, 45.59], [3.72, 7.2, 44.34], [2.54, 0.35, 43.76], [5.49, 7.45, 43.76], [1.36, 1.59, 43.2], [5.16, 7.76, 41.92], [3.98, 0.89, 41.36], [1.03, 1.9, 41.36], [2.8, 2.14, 40.8], [4.63, 6.27, 39.51], [3.45, 7.52, 38.95], [2.47, 2.45, 38.95], [2.27, 0.65, 38.39], [2.14, 2.76, 37.11], [4.89, 8.06, 36.55], [1.94, 0.96, 36.55], [3.71, 1.21, 35.97], [1.56, 1.33, 34.72], [4.32, 6.65, 34.18], [3.32, 1.59, 34.12], [3.13, 7.9, 33.6], [2.91, 1.92, 32.24], [1.74, 3.21, 31.65], [2.81, 0.06, 31.8], [4.49, 0.38, 31.17]], "relaxed_positions_A": [[0.01, 6.08, 6.82], [1.98, 6.08, 7.88], [0.01, 4.11, 8.24], [0.01, 8.04, 8.24], [1.97, 2.01, 8.77], [3.94, 2.03, 9.52], [1.97, 6.08, 10.22], [3.94, 6.08, 11.3], [1.97, 4.08, 11.62], [1.97, 8.08, 11.64], [3.93, 2.02, 11.85], [1.97, 2.03, 12.94], [3.93, 6.08, 13.58], [1.97, 6.08, 14.66], [0.0, 4.06, 14.94], [0.0, 0.0, 14.94], [1.97, 2.03, 15.21], [0.0, 2.03, 16.3], [1.97, 6.08, 16.94], [0.0, 6.08, 18.02], [1.97, 4.06, 18.3], [1.97, 0.0, 18.3], [0.0, 2.03, 18.57], [1.97, 2.03, 19.66], [0.0, 6.08, 20.3], [1.97, 6.08, 21.38], [0.0, 4.06, 21.66], [0.0, 0.0, 21.66], [1.97, 2.03, 21.93], [0.0, 2.03, 23.02], [1.97, 6.08, 23.65], [0.05, 5.8, 24.85], [2.27, 4.06, 24.95], [1.63, 8.09, 25.05], [0.02, 2.11, 25.3], [2.01, 2.08, 26.3], [7.33, 5.14, 27.03], [1.49, 5.86, 27.09], [0.6, 3.76, 28.81], [7.41, 7.57, 27.8], [2.39, 1.85, 28.58], [0.42, 1.11, 29.29], [3.95, 6.08, 6.82], [5.91, 6.08, 7.88], [3.95, 4.11, 8.24], [3.94, 8.04, 8.24], [5.91, 2.01, 8.77], [0.0, 2.03, 9.52], [5.91, 6.08, 10.22], [0.01, 6.08, 11.3], [5.91, 4.08, 11.62], [5.9, 8.08, 11.64], [7.87, 2.02, 11.85], [5.9, 2.03, 12.94], [7.87, 6.08, 13.58], [5.9, 6.08, 14.66], [3.93, 4.06, 14.94], [3.93, 0.0, 14.94], [5.9, 2.03, 15.21], [3.93, 2.03, 16.3], [5.9, 6.08, 16.94], [3.93, 6.08, 18.02], [5.9, 4.06, 18.3], [5.9, 0.0, 18.3], [3.93, 2.03, 18.57], [5.9, 2.03, 19.66], [3.93, 6.08, 20.3], [5.9, 6.08, 21.38], [3.93, 4.06, 21.66], [3.93, 0.0, 21.66], [5.9, 2.03, 21.93], [3.93, 2.03, 23.02], [5.9, 6.08, 23.65], [3.98, 6.28, 24.87], [5.57, 4.0, 24.93], [6.17, 8.04, 25.06], [3.97, 1.89, 25.29], [5.93, 1.97, 26.34], [3.39, 6.88, 27.1], [5.34, 5.98, 27.1], [3.44, 4.97, 28.81], [4.65, 8.01, 28.94], [6.31, 2.01, 28.63], [4.22, 2.75, 29.34], [0.95, 5.95, 49.19], [7.63, 7.21, 48.61], [2.59, 6.33, 48.53], [2.49, 4.44, 48.08], [2.33, 6.57, 46.71], [1.14, 7.83, 46.16], [2.14, 4.78, 46.19], [3.9, 5.04, 45.6], [1.75, 5.16, 44.34], [0.57, 6.42, 43.77], [3.52, 5.41, 43.77], [7.25, 7.67, 43.21], [3.19, 5.72, 41.93], [2.01, 6.97, 41.36], [6.92, 7.98, 41.37], [0.83, 0.1, 40.81], [2.66, 4.24, 39.52], [1.48, 5.48, 38.96], [0.5, 0.41, 38.96], [0.3, 6.73, 38.4], [0.17, 0.72, 37.12], [2.92, 6.02, 36.55], [7.84, 7.04, 36.56], [1.73, 7.28, 35.98], [7.43, 7.43, 34.72], [2.32, 4.61, 34.17], [1.33, 7.67, 34.15], [1.15, 5.87, 33.6], [0.97, 8.0, 32.31], [7.66, 1.2, 31.72], [0.85, 6.17, 31.8], [2.47, 6.55, 31.06], [6.86, 3.92, 49.19], [5.66, 5.19, 48.61], [0.62, 4.3, 48.53], [0.52, 2.41, 48.08], [0.36, 4.54, 46.71], [7.04, 5.81, 46.16], [0.17, 2.75, 46.19], [1.93, 3.01, 45.6], [7.65, 3.13, 44.34], [6.47, 4.39, 43.77], [1.55, 3.38, 43.77], [5.29, 5.64, 43.21], [1.22, 3.69, 41.93], [0.04, 4.94, 41.36], [4.96, 5.95, 41.37], [6.73, 6.18, 40.81], [0.69, 2.21, 39.52], [7.38, 3.45, 38.96], [6.4, 6.49, 38.96], [6.2, 4.7, 38.4], [6.07, 6.81, 37.12], [0.95, 4.0, 36.55], [5.87, 5.01, 36.56], [7.64, 5.26, 35.98], [5.47, 5.39, 34.73], [0.35, 2.58, 34.15], [7.23, 5.66, 34.16], [7.05, 3.87, 33.62], [6.88, 6.01, 32.26], [5.67, 7.27, 31.74], [6.74, 4.14, 31.83], [0.51, 4.52, 31.09], [4.89, 1.89, 49.19], [3.69, 3.16, 48.61], [6.52, 2.27, 48.53], [6.42, 0.38, 48.08], [6.26, 2.51, 46.71], [5.08, 3.78, 46.16], [6.08, 0.72, 46.19], [7.83, 0.98, 45.6], [5.68, 1.1, 44.34], [4.5, 2.37, 43.77], [7.45, 1.35, 43.77], [3.32, 3.61, 43.21], [7.12, 1.66, 41.93], [5.94, 2.91, 41.36], [2.99, 3.92, 41.37], [4.76, 4.15, 40.81], [6.59, 0.18, 39.52], [5.42, 1.42, 38.96], [4.43, 4.47, 38.96], [4.23, 2.67, 38.4], [4.1, 4.78, 37.12], [6.86, 1.97, 36.55], [3.9, 2.98, 36.56], [5.67, 3.23, 35.97], [3.5, 3.36, 34.73], [6.27, 0.59, 34.09], [5.25, 3.62, 34.13], [5.05, 1.85, 33.54], [4.88, 4.05, 32.28], [3.69, 5.3, 31.65], [4.71, 2.2, 31.65], [6.45, 2.5, 31.24], [2.92, 7.98, 49.19], [1.73, 1.13, 48.61], [4.55, 0.25, 48.53], [4.45, 6.47, 48.08], [4.29, 0.49, 46.71], [3.11, 1.75, 46.16], [4.11, 6.81, 46.19], [5.87, 7.06, 45.6], [3.72, 7.19, 44.34], [2.53, 0.34, 43.77], [5.48, 7.44, 43.77], [1.35, 1.58, 43.21], [5.15, 7.75, 41.93], [3.97, 0.88, 41.36], [1.02, 1.89, 41.37], [2.79, 2.13, 40.81], [4.63, 6.26, 39.52], [3.45, 7.51, 38.96], [2.46, 2.44, 38.96], [2.27, 0.64, 38.4], [2.13, 2.75, 37.12], [4.89, 8.05, 36.55], [1.94, 0.95, 36.56], [3.71, 1.2, 35.97], [1.55, 1.33, 34.73], [4.3, 6.66, 34.18], [3.31, 1.59, 34.12], [3.11, 7.9, 33.59], [2.89, 1.93, 32.25], [1.71, 3.23, 31.67], [2.78, 0.08, 31.8], [4.46, 0.39, 31.17]], "largest_force_eV_per_A": 0.024}, "notes_on_the_results": {"warnings": ["Alone, the slab of AgCuS has rearranged, moving an atom of Cu by 2.0 Å. Its bare levels are that slab's, and the work is measured against it."]}, "run_times": ["structure search with the learned potential PET-MAD and D3 (212 atoms): 528 s on 16 vCPUs (AMD EPYC).", "r²SCAN+rVV10 potentials and edges of a bulk crystal in our DFT code, 2 runs (4 to 6 atoms): 5 to 9 s each on 16 vCPUs (AMD EPYC).", "HSE06 band edges of a bulk crystal in our DFT code, 2 runs (4 to 6 atoms): 6 to 13 s each on 16 vCPUs (AMD EPYC).", "r²SCAN+rVV10 relaxation of a slab in our DFT code, 3 runs (84 to 212 atoms): 98 to 646 s each on 16 vCPUs (Intel Xeon).", "r²SCAN+rVV10 single point of a slab in our DFT code (212 atoms): 369 s on 60 vCPUs (Intel Xeon).", "r²SCAN+rVV10 single point of a slab in our DFT code, 2 runs (84 to 128 atoms): 114 to 129 s each on 16 vCPUs (Intel Xeon)."]}